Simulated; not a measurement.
{"material": "R-3m As(0001) on Imma SiB₃(110)", "family": "metals on semiconductors and insulators", "design": {"substrate": "SiB3", "film": "As", "fit": 1}, "method": "One abrupt interface between two stoichiometric slabs in vacuum, at 0 K, with the film strained to the substrate. Indices are on the axes of each space group's standard setting. Each crystal was relaxed beforehand in r²SCAN+rVV10 in VASP. The learned potential PET-MAD ranked its faces and endings, and with D3 chose the arrangement, and but for magnetic metals and some other magnets set the film's thinning and inner displacements and each slab's far face, which DFT holds as they are. r²SCAN+rVV10 in our DFT code (PAW, 480 eV, dipole correction) relaxed up to 6 Å on each side of the interface, and the same atoms of each slab alone, for up to three pairs of endings. The values are those of the pair with the highest work of separation less the cost of its two cuts, which is the potential's less what the bare slabs gain in DFT. Band edges are those of the unstrained bulk crystals in HSE06, plus any spin–orbit shift from r²SCAN in VASP, lined up by the atoms' potentials in each slab's middle, and followed to the interface along any field there.", "check_against_measurements": {"summary": "The barriers were compared with published measurements on 249 pairs, whatever face was measured and with a pair's two barriers related by its measured gap, and were 0.45 eV off for electrons and 0.53 for holes (root mean square), with the largest misses on wide gaps. Their differences between two substrates under one metal beat predicting none, though for electrons only narrowly without the gaps of over 5 eV, but those between two metals on one substrate didn't: they were 0.44 eV off against 0.38, though 70% of those measured at 0.2 eV or more had the right sign. The works were compared with those of 62 pairs, mostly from liquid drops on ceramics or glass and then raised by 28% (the median by which the solid metals' calculated surface energies exceed their liquids' measured surface tensions), and were 0.76 J/m² too high on average, most of all on nitrides, SiC and diamond, and their differences were worse than predicting none (1.04 against 0.54 J/m²). The dipole is unchecked. Where two metals' barriers were calculated to differ by 0.65 eV or more, the measured difference was typically a third of that, so a ranking of metals is the calculation's, and may not hold in real contacts. The 25 electron barriers that were calculated at 0.6 eV or less, with 1.5 eV or more for holes, were 0.5 eV too low on average. About a fifth of the library was added after this comparison: most of its magnets, ordered alloys and semimetals, every crystal of over 24 atoms, and those with Pr, Nd or a noble gas. Eleven electron barriers with those metals, seven of them Cr's, were then 0.77 eV off, or 0.43 without Cr on BN, which was 2.2 eV too low. Three more were stopped unfinished.", "properties": {"electron barrier": {"bar": "missed, with an error in a change of substrate of 0.63 eV, against a bar of 0.40 and 1.31 for predicting no change", "least_change_taken_as_resolved": "0.65 eV"}, "hole barrier": {"bar": "missed, with an error in a change of substrate of 0.80 eV, against a bar of 0.40 and 1.71 for predicting no change", "least_change_taken_as_resolved": "0.8 eV"}}, "failed": {"a barrier's change between two metals on one substrate": "an error of 0.44 eV, against a bar of 0.40 and 0.38 for predicting no change", "work of separation": "an error in a change of 1.04 J/m², against a bar of 0.45 and 0.54 for predicting no change"}}, "known_limit": "Against measurements of liquid metals on crystals with a gap, this method's works of separation did worse than predicting no change. They are those of ideal, clean faces, and can be many times the measured ones, above all on diamond, SiC and nitrides. Our DFT code often warns that a k-mesh, which is shifted off Γ, lacks the crystal's symmetry. For 107 bulk crystals with that warning, the HSE06 gaps were within 0.1 eV of VASP's. Its effect on the slabs is untested.", "warnings": ["Only those faces of SiB₃ that have small cells were tried, so it may have one of lower energy.", "Nothing tests how far the two crystals would react in time, or whether this interface could be grown. Other faces, endings or oxygen contents can give very different values."], "caution": "Some of these results are doubtful; see the notes after them.", "substrate": {"formula": "SiB3", "space_group": "Imma", "lattice_lengths_A": [8.352, 12.542, 6.2], "face": "(110)", "cells_in_the_ending": 1, "outer_planes_before_relaxing": "B, SiB₂ at 0.4 Å, B₂ at 1.1 Å, Si₂B₂ at 1.6 Å", "on_the_relaxed_bare_face": "each element's outermost atom lies at a depth of 0.0 Å for B and 0.7 Å for Si", "hse06_gap_eV": 2.19, "r2scan_rvv10_gap_without_spin_orbit_coupling_eV": 1.53, "spin_orbit_coupling_included": false, "bare_ionisation_energy_eV": 5.45, "bare_electron_affinity_eV": 3.26}, "film": {"formula": "As", "space_group": "R-3m", "lattice_lengths_A": [3.765, 3.765, 10.711], "face": "(0001)", "cells_in_the_ending": 1, "outer_planes_before_relaxing": "As, As at 1.3 Å", "note": "The lattice lengths are the unstrained crystal's, and the bare levels the strained film's.", "bare_work_function_eV": 4.35}, "fit": "8 cells of As(0001) on 2 of SiB₃(110), with [10-10] along [001], in 93.4 Å² and 288 atoms; the film is strained by +0.1% and −4.9% in the plane and +5.4% along its normal", "values": {"electron_barrier_eV": 0.92, "hole_barrier_eV": 1.27, "work_of_separation_J_per_m2": 1.69, "shortest_distance_across_A": 2.07, "interface_dipole_eV": 0.16}, "standard_errors": {}, "definitions": {"electron_barrier_eV": "The substrate's conduction edge less the Fermi level.", "hole_barrier_eV": "The Fermi level less the substrate's valence edge.", "work_of_separation_J_per_m2": "The energy to part the interface into two relaxed slabs, with the film still strained.", "shortest_distance_across_A": "The shortest distance between an atom of the substrate and one of the film.", "interface_dipole_eV": "How far joining raises the film's levels against the substrate's, from where a common vacuum level puts them."}, "search": ["the learned potential PET-MAD, with D3's dispersion, relaxed 32 placings, and has a work of separation of 1.87 J/m² for this one", "SiB₃ ends, before relaxing and in one cell of its face, in B, SiB₂ at 0.4 Å, B₂ at 1.1 Å, Si₂B₂ at 1.6 Å", "As ends, before relaxing and in one cell of its face, in As, As at 1.3 Å"], "other_endings": [], "bonding": "shortest distance across 2.07 Å (As–B, the film's atom first); contacts within 1.17 times their covalent radii and 0.7 Å of both atoms' shortest: As–B 6.4 per nm² at 2.07–2.12 Å, As–Si 4.3 per nm² at 2.41–2.53 Å", "structure": {"cell_A": [[6.2, 0.0, 0.0], [0.0, 15.069, 0.0], [0.0, 0.0, 53.76]], "symbols": "B B B Si B B Si B B Si B B Si B B B B B B Si B B Si B B Si B B Si B B B B B B Si B B Si B B Si B B Si B B B B B B Si B B Si B B Si B B Si B B B B B B Si B B Si B B Si B B Si B B B B B B Si B B Si B B Si B B Si B B B B B B Si B B Si B B Si B B Si B B B B B B Si B B Si B B Si B B Si B B B B B B Si B B Si B B Si B B Si B B B B B B Si B B Si B B Si B B Si B B B B B B Si B B Si B B Si B B Si B B B B B B Si B B Si B B Si B B Si B B B B B B Si B B Si B B Si B B Si B B B B B B Si B B Si B B Si B B Si B B B As As As As As As As As As As As As As As As As As As As As As As As As As As As As As As As As As As As As As As As As As As As As As As As As As As As As As As As As As As As As As As As As", "substrate_atoms": 224, "positions_from_the_learned_potential_A": [[3.1, 1.93, 7.37], [3.94, 0.56, 7.59], [2.32, 0.53, 7.6], [0.01, 3.08, 7.93], [4.57, 2.04, 8.2], [1.64, 1.99, 8.23], [2.72, 4.94, 8.81], [3.12, 2.97, 8.74], [0.04, 7.03, 8.72], [0.41, 5.08, 8.9], [4.59, 0.47, 9.18], [1.71, 0.42, 9.21], [3.15, 7.03, 9.65], [4.1, 2.02, 9.93], [2.15, 1.99, 9.96], [3.15, 0.52, 10.24], [0.04, 4.18, 10.71], [5.25, 2.71, 11.02], [0.98, 2.67, 11.04], [3.11, 5.14, 11.23], [4.82, 4.28, 11.73], [1.42, 4.22, 11.79], [0.41, 7.19, 12.08], [0.02, 5.19, 12.23], [6.19, 1.8, 12.25], [2.72, 7.33, 12.36], [4.78, 2.77, 12.72], [1.39, 2.72, 12.76], [3.08, 1.88, 13.32], [5.24, 4.32, 13.45], [0.96, 4.29, 13.47], [6.18, 2.83, 13.8], [3.08, 6.47, 14.16], [4.06, 5.02, 14.49], [2.14, 4.98, 14.51], [6.18, 7.42, 14.64], [4.49, 6.59, 15.2], [1.68, 6.53, 15.24], [5.81, 1.96, 15.59], [3.08, 7.5, 15.71], [3.12, 4.12, 15.73], [3.49, 2.13, 15.84], [4.52, 5.09, 16.2], [1.71, 5.03, 16.24], [0.02, 4.2, 16.79], [4.06, 6.64, 16.92], [2.14, 6.6, 16.95], [3.12, 5.15, 17.27], [3.12, 1.25, 17.64], [5.24, 7.33, 17.97], [0.96, 7.3, 17.99], [0.02, 2.2, 18.12], [1.71, 1.37, 18.68], [4.52, 1.31, 18.71], [3.49, 4.27, 19.07], [3.12, 2.28, 19.18], [6.18, 6.43, 19.21], [5.81, 4.44, 19.32], [4.78, 7.4, 19.68], [1.39, 7.35, 19.71], [3.08, 6.51, 20.27], [2.14, 1.42, 20.4], [4.06, 1.38, 20.42], [6.18, 7.46, 20.75], [6.18, 3.57, 21.12], [0.96, 2.11, 21.44], [5.24, 2.08, 21.46], [3.08, 4.52, 21.6], [1.39, 3.68, 22.15], [4.78, 3.63, 22.19], [5.81, 6.59, 22.54], [6.18, 4.6, 22.66], [0.02, 1.21, 22.68], [3.49, 6.76, 22.8], [1.42, 2.18, 23.15], [4.81, 2.13, 23.19], [3.12, 1.29, 23.75], [0.96, 3.73, 23.88], [5.24, 3.7, 23.9], [0.02, 2.24, 24.22], [3.12, 5.88, 24.59], [2.14, 4.43, 24.92], [4.06, 4.39, 24.94], [0.02, 6.83, 25.07], [1.71, 6.0, 25.63], [4.51, 5.94, 25.66], [0.42, 1.34, 25.99], [3.11, 6.92, 26.12], [3.06, 3.54, 26.16], [2.71, 1.53, 26.23], [1.66, 4.52, 26.61], [4.45, 4.45, 26.66], [6.16, 3.6, 27.12], [2.12, 6.08, 27.35], [4.05, 6.03, 27.37], [3.04, 4.56, 27.69], [3.09, 0.64, 28.01], [0.96, 6.78, 28.43], [5.22, 6.74, 28.42], [0.03, 1.58, 28.42], [4.53, 0.79, 28.97], [1.71, 0.74, 29.13], [2.71, 3.72, 29.49], [3.1, 1.75, 29.47], [6.19, 5.81, 29.59], [0.35, 3.8, 29.57], [1.43, 6.75, 30.15], [4.74, 6.67, 30.11], [3.09, 5.72, 30.66], [4.11, 0.96, 30.64], [2.3, 0.88, 30.81], [6.17, 6.65, 31.14], [0.0, 9.46, 7.37], [0.84, 8.09, 7.59], [5.42, 8.06, 7.6], [3.11, 10.61, 7.93], [1.47, 9.58, 8.2], [4.74, 9.53, 8.23], [5.82, 12.47, 8.81], [0.02, 10.51, 8.74], [3.14, 14.56, 8.72], [3.51, 12.61, 8.9], [1.49, 8.0, 9.18], [4.81, 7.96, 9.21], [0.05, 14.57, 9.65], [1.0, 9.56, 9.93], [5.25, 9.53, 9.96], [0.05, 8.05, 10.24], [3.14, 11.72, 10.71], [2.15, 10.24, 11.02], [4.08, 10.2, 11.04], [0.01, 12.68, 11.23], [1.72, 11.81, 11.73], [4.52, 11.75, 11.79], [3.51, 14.72, 12.08], [3.12, 12.73, 12.23], [3.09, 9.33, 12.25], [5.82, 14.86, 12.36], [1.68, 10.31, 12.72], [4.49, 10.25, 12.76], [6.18, 9.41, 13.32], [2.14, 11.86, 13.45], [4.06, 11.82, 13.47], [3.08, 10.37, 13.8], [6.18, 14.01, 14.16], [0.96, 12.55, 14.49], [5.24, 12.52, 14.51], [3.08, 14.96, 14.64], [1.39, 14.12, 15.2], [4.78, 14.07, 15.24], [2.71, 9.49, 15.59], [6.18, 15.03, 15.71], [0.02, 11.65, 15.73], [0.39, 9.66, 15.84], [1.42, 12.62, 16.2], [4.81, 12.57, 16.24], [3.12, 11.73, 16.79], [0.96, 14.17, 16.92], [5.24, 14.14, 16.95], [0.02, 12.68, 17.27], [0.02, 8.79, 17.64], [2.14, 14.86, 17.97], [4.06, 14.83, 17.99], [3.12, 9.74, 18.12], [4.81, 8.9, 18.68], [1.42, 8.85, 18.71], [0.39, 11.81, 19.07], [0.02, 9.81, 19.18], [3.08, 13.97, 19.21], [2.71, 11.98, 19.32], [1.68, 14.94, 19.68], [4.49, 14.88, 19.71], [6.18, 14.04, 20.27], [5.24, 8.95, 20.4], [0.96, 8.92, 20.42], [3.08, 15.0, 20.75], [3.08, 11.1, 21.12], [4.06, 9.64, 21.44], [2.14, 9.61, 21.46], [6.18, 12.05, 21.6], [4.49, 11.22, 22.15], [1.68, 11.16, 22.19], [2.71, 14.12, 22.54], [3.08, 12.13, 22.66], [3.12, 8.75, 22.68], [0.39, 14.29, 22.8], [4.52, 9.72, 23.15], [1.71, 9.66, 23.19], [0.02, 8.82, 23.75], [4.06, 11.27, 23.88], [2.14, 11.23, 23.9], [3.12, 9.78, 24.22], [0.02, 13.42, 24.59], [5.24, 11.96, 24.92], [0.96, 11.93, 24.94], [3.12, 14.37, 25.07], [4.81, 13.53, 25.63], [1.42, 13.46, 25.68], [3.51, 8.89, 26.01], [0.03, 14.42, 26.15], [6.18, 11.06, 26.15], [5.81, 9.07, 26.33], [4.77, 12.01, 26.62], [1.39, 11.95, 26.66], [3.08, 11.05, 27.11], [5.25, 13.55, 27.36], [0.98, 13.51, 27.41], [6.17, 12.02, 27.69], [6.16, 8.26, 28.18], [4.09, 14.26, 28.4], [2.18, 14.23, 28.46], [3.06, 9.28, 28.79], [1.39, 8.33, 29.25], [4.72, 8.26, 29.24], [5.93, 11.26, 29.56], [6.15, 9.22, 29.76], [3.22, 13.45, 29.73], [3.62, 11.46, 29.75], [4.66, 14.44, 30.09], [1.8, 14.36, 30.2], [0.12, 13.38, 30.61], [0.81, 8.21, 30.93], [5.25, 8.16, 30.92], [3.3, 14.55, 31.2], [1.11, 10.58, 46.39], [0.1, 8.69, 45.06], [5.45, 6.8, 42.13], [1.35, 10.56, 40.82], [0.3, 8.68, 38.36], [5.48, 6.82, 37.04], [1.75, 10.98, 33.7], [0.98, 8.89, 32.86], [1.11, 14.34, 46.39], [0.1, 12.46, 45.06], [5.45, 10.56, 42.13], [1.35, 14.33, 40.82], [0.3, 12.45, 38.36], [5.5, 10.55, 37.04], [0.74, 0.28, 34.04], [0.43, 13.1, 32.96], [4.21, 12.46, 46.39], [3.2, 10.58, 45.06], [2.35, 8.68, 42.13], [4.45, 12.45, 40.82], [3.4, 10.56, 38.36], [2.4, 8.7, 37.04], [4.58, 12.41, 34.01], [3.66, 11.01, 32.18], [1.11, 3.04, 46.39], [0.1, 1.16, 45.06], [5.45, 14.33, 42.13], [1.35, 3.03, 40.82], [0.3, 1.15, 38.36], [5.49, 14.31, 37.05], [3.92, 2.97, 33.21], [1.32, 1.9, 32.32], [4.21, 1.16, 46.39], [3.2, 14.34, 45.06], [2.35, 12.45, 42.13], [4.45, 1.15, 40.82], [3.4, 14.33, 38.36], [2.39, 12.46, 37.04], [4.59, 1.0, 34.48], [3.28, 14.32, 33.27], [1.11, 6.81, 46.39], [0.1, 4.92, 45.06], [5.45, 3.03, 42.13], [1.35, 6.8, 40.82], [0.3, 4.91, 38.36], [5.51, 3.02, 37.04], [1.5, 6.89, 34.27], [0.46, 5.35, 32.72], [4.21, 4.93, 46.39], [3.2, 3.04, 45.06], [2.35, 1.15, 42.13], [4.45, 4.91, 40.82], [3.4, 3.03, 38.36], [2.38, 1.15, 37.04], [4.82, 4.92, 34.32], [5.38, 2.43, 31.33], [4.21, 8.69, 46.39], [3.2, 6.81, 45.06], [2.35, 4.91, 42.13], [4.45, 8.68, 40.82], [3.4, 6.8, 38.36], [2.38, 4.91, 37.03], [4.61, 8.77, 32.81], [3.45, 6.37, 32.96]], "relaxed_positions_A": [[3.1, 1.93, 7.37], [3.94, 0.56, 7.59], [2.32, 0.53, 7.6], [0.01, 3.08, 7.93], [4.57, 2.04, 8.2], [1.64, 1.99, 8.23], [2.72, 4.94, 8.81], [3.12, 2.97, 8.74], [0.04, 7.03, 8.72], [0.41, 5.08, 8.9], [4.59, 0.47, 9.18], [1.71, 0.42, 9.21], [3.15, 7.03, 9.65], [4.1, 2.02, 9.93], [2.15, 1.99, 9.96], [3.15, 0.52, 10.24], [0.04, 4.18, 10.71], [5.25, 2.71, 11.02], [0.98, 2.67, 11.04], [3.11, 5.14, 11.23], [4.82, 4.28, 11.73], [1.42, 4.22, 11.79], [0.41, 7.19, 12.08], [0.02, 5.19, 12.23], [6.19, 1.8, 12.25], [2.72, 7.33, 12.36], [4.78, 2.77, 12.72], [1.39, 2.72, 12.76], [3.08, 1.88, 13.32], [5.24, 4.32, 13.45], [0.96, 4.29, 13.47], [6.18, 2.83, 13.8], [3.08, 6.47, 14.16], [4.06, 5.02, 14.49], [2.14, 4.98, 14.51], [6.18, 7.42, 14.64], [4.49, 6.59, 15.2], [1.68, 6.53, 15.24], [5.81, 1.96, 15.59], [3.08, 7.5, 15.71], [3.12, 4.12, 15.73], [3.49, 2.13, 15.84], [4.52, 5.09, 16.2], [1.71, 5.03, 16.24], [0.02, 4.2, 16.79], [4.06, 6.64, 16.92], [2.14, 6.6, 16.95], [3.12, 5.15, 17.27], [3.12, 1.25, 17.64], [5.24, 7.33, 17.97], [0.96, 7.3, 17.99], [0.02, 2.2, 18.12], [1.71, 1.37, 18.68], [4.52, 1.31, 18.71], [3.49, 4.27, 19.07], [3.12, 2.28, 19.18], [6.18, 6.43, 19.21], [5.81, 4.44, 19.32], [4.78, 7.4, 19.68], [1.39, 7.35, 19.71], [3.08, 6.51, 20.27], [2.14, 1.42, 20.4], [4.06, 1.38, 20.42], [6.18, 7.46, 20.75], [6.18, 3.57, 21.12], [0.96, 2.11, 21.44], [5.24, 2.08, 21.46], [3.08, 4.52, 21.6], [1.39, 3.68, 22.15], [4.78, 3.63, 22.19], [5.81, 6.59, 22.54], [6.18, 4.6, 22.66], [0.02, 1.21, 22.68], [3.49, 6.76, 22.8], [1.42, 2.18, 23.15], [4.81, 2.13, 23.19], [3.12, 1.29, 23.75], [0.96, 3.73, 23.88], [5.24, 3.7, 23.9], [0.02, 2.24, 24.22], [3.12, 5.88, 24.59], [2.14, 4.43, 24.92], [4.06, 4.39, 24.94], [0.02, 6.83, 25.07], [1.71, 6.0, 25.63], [4.51, 5.95, 25.67], [0.41, 1.34, 26.0], [3.11, 6.93, 26.13], [3.06, 3.54, 26.16], [2.72, 1.53, 26.26], [1.66, 4.51, 26.62], [4.45, 4.45, 26.67], [6.16, 3.59, 27.13], [2.12, 6.07, 27.36], [4.04, 6.03, 27.39], [3.03, 4.55, 27.7], [3.1, 0.63, 28.04], [0.96, 6.77, 28.44], [5.2, 6.74, 28.46], [0.05, 1.57, 28.44], [4.54, 0.78, 29.01], [1.73, 0.72, 29.17], [2.73, 3.71, 29.52], [3.13, 1.74, 29.51], [6.18, 5.82, 29.62], [0.36, 3.8, 29.61], [1.44, 6.75, 30.16], [4.74, 6.69, 30.17], [3.08, 5.72, 30.72], [4.13, 0.93, 30.68], [2.34, 0.86, 30.84], [6.18, 6.65, 31.18], [0.0, 9.46, 7.37], [0.84, 8.09, 7.59], [5.42, 8.06, 7.6], [3.11, 10.61, 7.93], [1.47, 9.58, 8.2], [4.74, 9.53, 8.23], [5.82, 12.47, 8.81], [0.02, 10.51, 8.74], [3.14, 14.56, 8.72], [3.51, 12.61, 8.9], [1.49, 8.0, 9.18], [4.81, 7.96, 9.21], [0.05, 14.57, 9.65], [1.0, 9.56, 9.93], [5.25, 9.53, 9.96], [0.05, 8.05, 10.24], [3.14, 11.72, 10.71], [2.15, 10.24, 11.02], [4.08, 10.2, 11.04], [0.01, 12.68, 11.23], [1.72, 11.81, 11.73], [4.52, 11.75, 11.79], [3.51, 14.72, 12.08], [3.12, 12.73, 12.23], [3.09, 9.33, 12.25], [5.82, 14.86, 12.36], [1.68, 10.31, 12.72], [4.49, 10.25, 12.76], [6.18, 9.41, 13.32], [2.14, 11.86, 13.45], [4.06, 11.82, 13.47], [3.08, 10.37, 13.8], [6.18, 14.01, 14.16], [0.96, 12.55, 14.49], [5.24, 12.52, 14.51], [3.08, 14.96, 14.64], [1.39, 14.12, 15.2], [4.78, 14.07, 15.24], [2.71, 9.49, 15.59], [6.18, 15.03, 15.71], [0.02, 11.65, 15.73], [0.39, 9.66, 15.84], [1.42, 12.62, 16.2], [4.81, 12.57, 16.24], [3.12, 11.73, 16.79], [0.96, 14.17, 16.92], [5.24, 14.14, 16.95], [0.02, 12.68, 17.27], [0.02, 8.79, 17.64], [2.14, 14.86, 17.97], [4.06, 14.83, 17.99], [3.12, 9.74, 18.12], [4.81, 8.9, 18.68], [1.42, 8.85, 18.71], [0.39, 11.81, 19.07], [0.02, 9.81, 19.18], [3.08, 13.97, 19.21], [2.71, 11.98, 19.32], [1.68, 14.94, 19.68], [4.49, 14.88, 19.71], [6.18, 14.04, 20.27], [5.24, 8.95, 20.4], [0.96, 8.92, 20.42], [3.08, 15.0, 20.75], [3.08, 11.1, 21.12], [4.06, 9.64, 21.44], [2.14, 9.61, 21.46], [6.18, 12.05, 21.6], [4.49, 11.22, 22.15], [1.68, 11.16, 22.19], [2.71, 14.12, 22.54], [3.08, 12.13, 22.66], [3.12, 8.75, 22.68], [0.39, 14.29, 22.8], [4.52, 9.72, 23.15], [1.71, 9.66, 23.19], [0.02, 8.82, 23.75], [4.06, 11.27, 23.88], [2.14, 11.23, 23.9], [3.12, 9.78, 24.22], [0.02, 13.42, 24.59], [5.24, 11.96, 24.92], [0.96, 11.93, 24.94], [3.12, 14.37, 25.07], [4.81, 13.53, 25.63], [1.43, 13.46, 25.69], [3.47, 8.92, 26.01], [0.02, 14.41, 26.17], [6.18, 11.05, 26.15], [5.78, 9.07, 26.34], [4.77, 12.0, 26.62], [1.4, 11.94, 26.67], [3.09, 11.02, 27.16], [5.25, 13.53, 27.37], [0.98, 13.5, 27.42], [6.17, 12.01, 27.7], [6.16, 8.25, 28.2], [4.1, 14.25, 28.42], [2.17, 14.21, 28.49], [3.06, 9.32, 28.91], [1.39, 8.31, 29.27], [4.73, 8.26, 29.28], [5.91, 11.25, 29.57], [6.16, 9.22, 29.77], [3.22, 13.41, 29.74], [3.57, 11.42, 29.81], [4.67, 14.4, 30.12], [1.81, 14.34, 30.25], [0.13, 13.34, 30.67], [0.82, 8.21, 30.94], [5.27, 8.19, 30.97], [3.32, 14.52, 31.23], [1.11, 10.65, 46.28], [0.09, 8.77, 44.95], [5.44, 6.87, 42.02], [1.34, 10.64, 40.7], [0.29, 8.76, 38.25], [5.48, 6.89, 36.94], [1.88, 10.98, 33.79], [1.07, 8.95, 32.85], [1.11, 14.42, 46.28], [0.09, 12.54, 44.95], [5.44, 10.64, 42.02], [1.34, 14.41, 40.7], [0.29, 12.53, 38.25], [5.5, 10.63, 36.94], [0.81, 0.27, 34.1], [0.46, 13.09, 33.05], [4.21, 12.54, 46.28], [3.19, 10.65, 44.95], [2.35, 8.76, 42.02], [4.44, 12.52, 40.7], [3.39, 10.64, 38.25], [2.4, 8.77, 36.93], [4.66, 12.52, 34.27], [3.78, 11.16, 32.29], [1.11, 3.12, 46.28], [0.09, 1.23, 44.95], [5.44, 14.41, 42.02], [1.34, 3.11, 40.7], [0.29, 1.22, 38.25], [5.48, 14.38, 36.93], [3.92, 3.05, 33.16], [1.36, 1.9, 32.38], [4.21, 1.24, 46.28], [3.19, 14.42, 44.95], [2.35, 12.53, 42.02], [4.44, 1.22, 40.7], [3.39, 14.41, 38.25], [2.38, 12.54, 36.94], [4.63, 1.12, 34.5], [3.36, 14.35, 33.35], [1.11, 6.89, 46.28], [0.09, 5.0, 44.95], [5.44, 3.11, 42.02], [1.34, 6.87, 40.7], [0.29, 4.99, 38.25], [5.51, 3.09, 36.94], [1.43, 6.98, 34.3], [0.42, 5.37, 32.79], [4.21, 5.0, 46.28], [3.19, 3.12, 44.95], [2.35, 1.22, 42.02], [4.44, 4.99, 40.7], [3.39, 3.11, 38.25], [2.38, 1.24, 36.92], [4.74, 5.0, 34.35], [5.44, 2.39, 31.38], [4.21, 8.77, 46.28], [3.19, 6.89, 44.95], [2.35, 4.99, 42.02], [4.44, 8.76, 40.7], [3.39, 6.88, 38.25], [2.38, 4.98, 36.93], [4.68, 8.88, 32.87], [3.4, 6.47, 33.01]], "largest_force_eV_per_A": 0.035}, "notes_on_the_results": {"warnings": ["Alone, the slab of SiB₃ has states deep in its gap, as a face that isn't fully reconstructed does. Its bare levels, the dipole and the work may therefore be far from a real surface's, and so may the line-up where the crystals hardly bond.", "As has few states at its Fermi level, which its faces, strain or doping can therefore move, and it's calculated without spin–orbit coupling.", "The joined cell has rearranged, moving an atom of As in As by 2.9 Å, and another search could end elsewhere."]}, "run_times": ["structure search with the learned potential PET-MAD and D3 (288 atoms): 876 s on 16 vCPUs (AMD EPYC).", "r²SCAN+rVV10 potentials and edges of a bulk crystal in our DFT code (32 atoms): 14 s on 16 vCPUs (AMD EPYC).", "HSE06 band edges of a bulk crystal in our DFT code (32 atoms): 16 s on 16 vCPUs (Intel Xeon).", "r²SCAN+rVV10 relaxation of a slab in our DFT code, 3 runs (64 to 288 atoms): 32 to 1,883 s each on 16 vCPUs (AMD EPYC, Intel Xeon).", "r²SCAN+rVV10 single point of a slab in our DFT code, 2 runs (224 to 288 atoms): 275 to 1,082 s each on 60 vCPUs (Intel Xeon).", "r²SCAN+rVV10 single point of a slab in our DFT code (64 atoms): 156 s on 16 vCPUs (AMD EPYC)."]}